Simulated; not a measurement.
{"material": "Pnma Ca₂GeO₄(100) on Pnma Zr₃N₄(100)", "family": "junctions of semiconductors and insulators", "design": {"substrate": "Zr3N4", "film": "Ca2GeO4", "fit": 1}, "method": "One abrupt interface between two stoichiometric slabs in vacuum, at 0 K, with the film strained to the substrate. Indices are on the axes of each space group's standard setting. Each crystal was relaxed beforehand in r²SCAN+rVV10 in VASP. The learned potential PET-MAD ranked its faces and endings, and with D3 chose the arrangement, and but for magnetic metals and some other magnets set the film's thinning and inner displacements and each slab's far face, which DFT holds as they are. r²SCAN+rVV10 in our DFT code (PAW, 480 eV, dipole correction) relaxed up to 6 Å on each side of the interface, and the same atoms of each slab alone, for up to three pairs of endings. The values are those of the pair with the highest work of separation less the cost of its two cuts, which is the potential's less what the bare slabs gain in DFT. Band edges are those of the unstrained bulk crystals in HSE06, plus any spin–orbit shift from r²SCAN in VASP, lined up by the atoms' potentials in each slab's middle, and followed to the interface along any field there.", "check_against_measurements": {"summary": "The valence offsets were compared with published measurements on 103 pairs, whatever face was measured, and the conduction offsets on 40, many of them derived from measured gaps. They were 0.91 and 0.93 eV off (root mean square). Half of the valence offsets were within 0.38 eV, but 19 missed by over 1 eV, and the worst by 3.9 eV. Sorted afterwards, those with a face that is said to be made neutral by a partly filled plane, or with a warning of a field, did no better than predicting no change, and those with a gap of over 6 eV were about 1.2 eV off. The work and the dipole are unchecked. About a fifth of the library was added after this comparison: most of its magnets, ordered alloys and semimetals, every crystal of over 24 atoms, and those with Pr, Nd or a noble gas.", "properties": {"valence offset": {"bar": "missed, with a mean error in a change of 0.92 eV, against a bar of 0.35 and 1.76 for predicting no change", "least_change_taken_as_resolved": "0.95 eV"}, "conduction offset": {"bar": "missed, with a mean error in a change of 0.70 eV, against a bar of 0.35 and 1.42 for predicting no change", "least_change_taken_as_resolved": "0.95 eV"}}}, "warnings": ["Only those faces of Zr₃N₄ that have small cells were tried, so it may have one of lower energy.", "Only those faces of Ca₂GeO₄ that have small cells were tried, so it may have one of lower energy.", "Nothing tests how far the two crystals would react in time, or whether this interface could be grown. Other faces, endings or oxygen contents can give very different values."], "caution": "Some of these results are doubtful; see the notes after them.", "substrate": {"formula": "Zr3N4", "space_group": "Pnma", "lattice_lengths_A": [9.764, 3.279, 10.813], "face": "(100)", "cells_in_the_ending": 1, "outer_planes_before_relaxing": "N, Zr at 0.7 Å, ZrN at 1.1 Å, N at 1.5 Å (the cut goes through a plane of N₂, and leaves it partly filled, with N)", "on_the_relaxed_bare_face": "each element's outermost atom lies at a depth of 0.0 Å for N and 0.3 Å for Zr", "hse06_gap_eV": 1.95, "r2scan_rvv10_gap_without_spin_orbit_coupling_eV": 1.4, "spin_orbit_coupling_included": true, "bare_ionisation_energy_eV": 5.43, "bare_electron_affinity_eV": 3.47}, "film": {"formula": "Ca2GeO4", "space_group": "Pnma", "lattice_lengths_A": [11.354, 6.769, 5.237], "face": "(100)", "cells_in_the_ending": 1, "outer_planes_before_relaxing": "Ca, O₂ at 0.6 Å, GeO at 1.4 Å, O at 2.0 Å", "on_the_relaxed_bare_face": "each element's outermost atom lies at a depth of 0.0 Å for Ca, 0.4 Å for O and 1.1 Å for Ge", "note": "The lattice lengths are the unstrained crystal's, and the bare levels the strained film's.", "hse06_gap_eV": 5.45, "r2scan_rvv10_gap_without_spin_orbit_coupling_eV": 4.23, "spin_orbit_coupling_included": true, "bare_ionisation_energy_eV": 5.47, "bare_electron_affinity_eV": 0.02}, "fit": "2 cells of Ca₂GeO₄(100) on 2 of Zr₃N₄(100), with [010] along [010], in 70.9 Å² and 252 atoms; the film is strained by +3.2% and −3.1% in the plane and +0.0% along its normal", "values": {"valence_offset_eV": -2.33, "conduction_offset_eV": 1.16, "work_of_separation_J_per_m2": 1.47, "shortest_distance_across_A": 2.04, "interface_dipole_eV": -2.29, "alignment": "straddling (type I), with the lower conduction edge in Zr₃N₄ and the higher valence edge in Zr₃N₄"}, "standard_errors": {}, "definitions": {"valence_offset_eV": "The film's valence edge less the substrate's.", "conduction_offset_eV": "The film's conduction edge less the substrate's.", "work_of_separation_J_per_m2": "The energy to part the interface into two relaxed slabs, with the film still strained.", "shortest_distance_across_A": "The shortest distance between an atom of the substrate and one of the film.", "interface_dipole_eV": "How far joining raises the film's levels against the substrate's, from where a common vacuum level puts them."}, "search": ["the learned potential PET-MAD, with D3's dispersion, relaxed 48 placings of 3 pairs of endings, and has a work of separation of 1.57 J/m² for this one", "Zr₃N₄ ends, before relaxing and in one cell of its face, in N, Zr at 0.7 Å, ZrN at 1.1 Å, N at 1.5 Å (the cut goes through a plane of N₂, and leaves it partly filled, with N)", "Ca₂GeO₄ ends, before relaxing and in one cell of its face, in Ca, O₂ at 0.6 Å, GeO at 1.4 Å, O at 2.0 Å"], "other_endings": ["in the same DFT with Zr₃N₄ ending in ZrN, N at 0.9 Å, ZrN at 1.3 Å, Zr at 1.6 Å (the cut goes through a plane of ZrN₂, and leaves it partly filled, with ZrN), which ranks 0.18 J/m² behind: valence offset −1.82 eV, conduction offset +1.68 eV, dipole −1.61 eV and work of separation 1.21 J/m², with a bare ionisation energy of 5.26 eV for Zr₃N₄ and O–Zr nearest across (its joined cell's furthest atom, of O, moved 0.34 Å)", "in the same DFT with Zr₃N₄ ending in ZrN, N at 1.2 Å, ZrN at 1.6 Å, Zr at 1.9 Å (the cut goes through a plane of ZrN₂, and leaves it partly filled, with ZrN), which ranks 0.36 J/m² behind: valence offset −1.23 eV, conduction offset +2.27 eV, dipole −1.53 eV and work of separation 1.00 J/m², with a bare ionisation energy of 5.78 eV for Zr₃N₄ and O–Zr nearest across (its joined cell's furthest atom, of N, moved 0.98 Å)"], "bonding": "shortest distance across 2.04 Å (Ge–N, the film's atom first); contacts within 1.17 times their covalent radii and 0.7 Å of both atoms' shortest: Ge–N 1.4 per nm² at 2.04 Å, Ca–N 4.2 per nm² at 2.11–2.45 Å, O–Zr 5.6 per nm² at 2.20–2.23 Å", "structure": {"cell_A": [[6.559, 0.0, 0.0], [0.0, 10.813, 0.0], [0.0, 0.0, 60.48]], "symbols": "N Zr N Zr N Zr N N Zr N Zr N Zr N N Zr N Zr N Zr N N Zr N Zr N Zr N N Zr N Zr N Zr N N Zr N Zr N Zr N N Zr N Zr N Zr N N Zr N Zr N Zr N N Zr N Zr N Zr N N Zr N Zr N Zr N N Zr N Zr N Zr N N Zr N Zr N Zr N N Zr N Zr N Zr N N Zr N Zr N Zr N N Zr N Zr N Zr N N Zr N Zr N Zr N N Zr N Zr N Zr N N Zr N Zr N Zr N N Zr N Zr N Zr N N Zr N Zr N Zr N Ca O O Ge O O Ca Ca O O Ge O O Ca Ca O O Ge O O Ca Ca O O Ge O O Ca Ca O O Ge O O Ca Ca O O Ge O O Ca Ca O O Ge O O Ca Ca O O Ge O O Ca Ca O O Ge O O Ca Ca O O Ge O O Ca Ca O O Ge O O Ca Ca O O Ge O O Ca Ca O O Ge O O Ca Ca O O Ge O O Ca Ca O O Ge O O Ca Ca O O Ge O O Ca", "substrate_atoms": 140, "positions_from_the_learned_potential_A": [[2.46, 2.87, 7.16], [0.81, 4.01, 7.45], [2.46, 0.19, 7.58], [0.82, 9.99, 8.16], [2.46, 5.67, 8.09], [0.82, 6.86, 8.89], [2.46, 8.45, 8.93], [0.82, 3.2, 9.35], [2.46, 1.74, 9.0], [0.82, 0.17, 10.03], [2.46, 4.37, 10.55], [0.82, 5.77, 10.56], [2.46, 9.45, 10.92], [2.46, 2.43, 11.49], [0.82, 8.4, 11.64], [0.82, 1.35, 12.21], [2.46, 5.1, 12.54], [0.82, 6.42, 12.58], [2.46, 10.62, 12.94], [0.82, 9.22, 13.8], [2.46, 7.73, 13.85], [0.82, 2.32, 14.11], [2.46, 3.81, 14.16], [0.82, 5.21, 15.02], [2.46, 1.01, 15.37], [0.82, 10.51, 15.42], [2.46, 6.75, 15.75], [2.46, 2.96, 16.37], [0.82, 7.85, 16.47], [0.82, 4.06, 17.09], [2.46, 0.3, 17.43], [0.82, 9.8, 17.47], [2.46, 5.6, 17.82], [0.82, 7.0, 18.68], [2.46, 8.49, 18.73], [0.82, 3.09, 18.99], [2.46, 1.6, 19.04], [0.82, 0.2, 19.9], [2.46, 4.4, 20.26], [0.82, 5.71, 20.3], [2.46, 9.47, 20.63], [2.46, 2.44, 21.25], [0.82, 8.37, 21.35], [0.82, 1.35, 21.98], [2.46, 5.1, 22.31], [0.82, 6.42, 22.35], [2.46, 10.62, 22.7], [0.82, 9.22, 23.56], [2.46, 7.73, 23.62], [0.82, 2.32, 23.87], [2.46, 3.81, 23.92], [0.82, 5.21, 24.78], [2.46, 1.01, 25.14], [0.82, 10.51, 25.18], [2.45, 6.77, 25.52], [2.46, 2.99, 26.15], [0.82, 7.89, 26.11], [0.82, 4.11, 26.86], [2.5, 0.38, 27.15], [0.82, 9.79, 27.19], [2.47, 5.6, 27.73], [0.82, 7.13, 28.67], [2.35, 8.62, 28.29], [0.82, 3.09, 28.77], [2.43, 1.57, 28.72], [0.82, 0.25, 29.47], [2.44, 4.55, 29.82], [0.83, 5.66, 30.17], [2.42, 9.56, 30.24], [0.82, 8.24, 30.61], [5.73, 2.87, 7.16], [4.09, 4.01, 7.45], [5.74, 0.19, 7.58], [4.1, 9.99, 8.16], [5.74, 5.67, 8.09], [4.1, 6.86, 8.89], [5.74, 8.45, 8.93], [4.1, 3.2, 9.35], [5.74, 1.74, 9.0], [4.1, 0.17, 10.03], [5.74, 4.37, 10.55], [4.1, 5.77, 10.56], [5.74, 9.45, 10.92], [5.74, 2.43, 11.49], [4.1, 8.4, 11.64], [4.1, 1.35, 12.21], [5.74, 5.1, 12.54], [4.1, 6.42, 12.58], [5.74, 10.62, 12.94], [4.1, 9.22, 13.8], [5.74, 7.73, 13.85], [4.1, 2.32, 14.11], [5.74, 3.81, 14.16], [4.1, 5.21, 15.02], [5.74, 1.01, 15.37], [4.1, 10.51, 15.42], [5.74, 6.75, 15.75], [5.74, 2.96, 16.37], [4.1, 7.85, 16.47], [4.1, 4.06, 17.09], [5.74, 0.3, 17.43], [4.1, 9.8, 17.47], [5.74, 5.6, 17.82], [4.1, 7.0, 18.68], [5.74, 8.49, 18.73], [4.1, 3.09, 18.99], [5.74, 1.6, 19.04], [4.1, 0.2, 19.9], [5.74, 4.4, 20.26], [4.1, 5.71, 20.3], [5.74, 9.47, 20.63], [5.74, 2.44, 21.25], [4.1, 8.37, 21.35], [4.1, 1.35, 21.98], [5.74, 5.1, 22.31], [4.1, 6.42, 22.35], [5.74, 10.62, 22.7], [4.1, 9.22, 23.56], [5.74, 7.73, 23.62], [4.1, 2.32, 23.87], [5.74, 3.81, 23.92], [4.1, 5.21, 24.78], [5.74, 1.01, 25.14], [4.1, 10.51, 25.18], [5.76, 6.77, 25.52], [5.74, 2.99, 26.15], [4.1, 7.82, 26.26], [4.1, 4.1, 26.87], [5.7, 0.37, 27.15], [4.1, 9.76, 27.15], [5.74, 5.6, 27.73], [4.1, 7.11, 28.54], [5.84, 8.62, 28.29], [4.1, 3.12, 28.87], [5.77, 1.57, 28.72], [4.1, 0.45, 29.8], [5.77, 4.55, 29.81], [4.11, 5.69, 30.27], [5.78, 9.56, 30.24], [4.1, 8.44, 30.12], [0.83, 5.2, 53.32], [2.66, 6.23, 52.89], [5.56, 6.23, 52.89], [4.11, 5.53, 52.17], [4.11, 3.8, 52.02], [0.83, 3.93, 51.6], [5.71, 2.43, 51.11], [2.51, 2.43, 51.1], [4.11, 6.31, 50.55], [0.83, 6.48, 50.06], [0.83, 4.73, 49.97], [2.21, 3.92, 49.23], [6.01, 3.92, 49.23], [4.11, 5.09, 48.61], [0.82, 7.77, 47.95], [2.73, 6.6, 47.29], [5.48, 6.63, 47.29], [4.1, 7.42, 46.52], [4.12, 3.77, 46.49], [0.83, 3.53, 45.98], [5.75, 5.09, 45.44], [2.47, 5.09, 45.44], [4.1, 6.66, 44.9], [0.81, 6.41, 44.38], [0.83, 2.76, 44.36], [2.2, 3.58, 43.59], [6.01, 3.56, 43.58], [4.11, 2.41, 42.93], [0.83, 5.11, 42.28], [2.73, 6.26, 41.62], [5.48, 6.28, 41.61], [4.11, 5.46, 40.84], [4.09, 3.71, 40.82], [0.82, 3.95, 40.3], [5.74, 2.39, 39.76], [2.46, 2.39, 39.76], [4.11, 6.23, 39.23], [0.84, 6.47, 38.71], [0.82, 4.72, 38.69], [2.2, 3.92, 37.91], [6.01, 3.9, 37.91], [4.1, 5.07, 37.25], [0.83, 7.87, 36.52], [2.71, 6.62, 36.09], [5.51, 6.61, 36.08], [4.11, 7.42, 35.38], [4.1, 3.77, 35.11], [0.83, 3.51, 34.16], [5.82, 5.15, 34.17], [2.37, 5.17, 34.21], [4.1, 6.49, 33.86], [0.82, 6.52, 33.18], [0.83, 2.68, 32.58], [2.24, 3.26, 31.62], [5.97, 3.27, 31.64], [4.1, 2.0, 31.62], [0.83, 10.61, 53.32], [2.66, 0.83, 52.89], [5.56, 0.83, 52.89], [4.11, 0.12, 52.17], [4.11, 9.21, 52.02], [0.83, 9.34, 51.6], [5.71, 7.83, 51.11], [2.51, 7.83, 51.1], [4.11, 0.91, 50.55], [0.83, 1.07, 50.06], [0.83, 10.14, 49.97], [2.21, 9.33, 49.23], [6.01, 9.33, 49.23], [4.11, 10.5, 48.61], [0.82, 2.37, 47.95], [2.73, 1.2, 47.29], [5.48, 1.22, 47.29], [4.1, 2.02, 46.52], [4.12, 9.17, 46.49], [0.83, 8.93, 45.98], [5.75, 10.5, 45.44], [2.47, 10.5, 45.44], [4.1, 1.25, 44.9], [0.81, 1.01, 44.38], [0.83, 8.17, 44.36], [2.2, 8.98, 43.59], [6.01, 8.97, 43.58], [4.11, 7.82, 42.93], [0.83, 10.52, 42.28], [2.73, 0.86, 41.62], [5.48, 0.88, 41.61], [4.11, 0.06, 40.84], [4.09, 9.12, 40.82], [0.82, 9.36, 40.3], [5.74, 7.79, 39.76], [2.46, 7.8, 39.76], [4.11, 0.83, 39.23], [0.84, 1.07, 38.71], [0.82, 10.13, 38.69], [2.2, 9.33, 37.91], [6.01, 9.31, 37.91], [4.1, 10.48, 37.25], [0.83, 2.37, 36.6], [2.71, 1.24, 35.97], [5.5, 1.25, 35.97], [4.1, 2.03, 35.22], [4.11, 9.16, 35.26], [0.82, 8.95, 34.43], [5.78, 10.48, 34.13], [2.43, 10.47, 34.13], [4.1, 1.22, 33.63], [0.83, 0.98, 32.91], [0.82, 8.21, 32.66], [2.48, 9.04, 32.37], [5.73, 9.04, 32.37], [4.1, 7.39, 31.97]], "relaxed_positions_A": [[2.46, 2.87, 7.16], [0.81, 4.01, 7.45], [2.46, 0.19, 7.58], [0.82, 9.99, 8.16], [2.46, 5.67, 8.09], [0.82, 6.86, 8.89], [2.46, 8.45, 8.93], [0.82, 3.2, 9.35], [2.46, 1.74, 9.0], [0.82, 0.17, 10.03], [2.46, 4.37, 10.55], [0.82, 5.77, 10.56], [2.46, 9.45, 10.92], [2.46, 2.43, 11.49], [0.82, 8.4, 11.64], [0.82, 1.35, 12.21], [2.46, 5.1, 12.54], [0.82, 6.42, 12.58], [2.46, 10.62, 12.94], [0.82, 9.22, 13.8], [2.46, 7.73, 13.85], [0.82, 2.32, 14.11], [2.46, 3.81, 14.16], [0.82, 5.21, 15.02], [2.46, 1.01, 15.37], [0.82, 10.51, 15.42], [2.46, 6.75, 15.75], [2.46, 2.96, 16.37], [0.82, 7.85, 16.47], [0.82, 4.06, 17.09], [2.46, 0.3, 17.43], [0.82, 9.8, 17.47], [2.46, 5.6, 17.82], [0.82, 7.0, 18.68], [2.46, 8.49, 18.73], [0.82, 3.09, 18.99], [2.46, 1.6, 19.04], [0.82, 0.2, 19.9], [2.46, 4.4, 20.26], [0.82, 5.71, 20.3], [2.46, 9.47, 20.63], [2.46, 2.44, 21.25], [0.82, 8.37, 21.35], [0.82, 1.35, 21.98], [2.46, 5.1, 22.31], [0.82, 6.42, 22.35], [2.46, 10.62, 22.7], [0.82, 9.22, 23.56], [2.46, 7.73, 23.62], [0.82, 2.32, 23.87], [2.46, 3.81, 23.92], [0.82, 5.21, 24.78], [2.46, 1.01, 25.14], [0.82, 10.51, 25.18], [2.45, 6.77, 25.52], [2.46, 2.97, 26.2], [0.82, 7.89, 26.07], [0.82, 4.09, 26.9], [2.49, 0.33, 27.13], [0.82, 9.76, 27.18], [2.47, 5.58, 27.73], [0.82, 7.1, 28.68], [2.37, 8.59, 28.29], [0.82, 3.08, 28.82], [2.43, 1.55, 28.68], [0.82, 0.25, 29.46], [2.44, 4.52, 29.86], [0.82, 5.63, 30.18], [2.44, 9.54, 30.22], [0.82, 8.23, 30.6], [5.73, 2.87, 7.16], [4.09, 4.01, 7.45], [5.74, 0.19, 7.58], [4.1, 9.99, 8.16], [5.74, 5.67, 8.09], [4.1, 6.86, 8.89], [5.74, 8.45, 8.93], [4.1, 3.2, 9.35], [5.74, 1.74, 9.0], [4.1, 0.17, 10.03], [5.74, 4.37, 10.55], [4.1, 5.77, 10.56], [5.74, 9.45, 10.92], [5.74, 2.43, 11.49], [4.1, 8.4, 11.64], [4.1, 1.35, 12.21], [5.74, 5.1, 12.54], [4.1, 6.42, 12.58], [5.74, 10.62, 12.94], [4.1, 9.22, 13.8], [5.74, 7.73, 13.85], [4.1, 2.32, 14.11], [5.74, 3.81, 14.16], [4.1, 5.21, 15.02], [5.74, 1.01, 15.37], [4.1, 10.51, 15.42], [5.74, 6.75, 15.75], [5.74, 2.96, 16.37], [4.1, 7.85, 16.47], [4.1, 4.06, 17.09], [5.74, 0.3, 17.43], [4.1, 9.8, 17.47], [5.74, 5.6, 17.82], [4.1, 7.0, 18.68], [5.74, 8.49, 18.73], [4.1, 3.09, 18.99], [5.74, 1.6, 19.04], [4.1, 0.2, 19.9], [5.74, 4.4, 20.26], [4.1, 5.71, 20.3], [5.74, 9.47, 20.63], [5.74, 2.44, 21.25], [4.1, 8.37, 21.35], [4.1, 1.35, 21.98], [5.74, 5.1, 22.31], [4.1, 6.42, 22.35], [5.74, 10.62, 22.7], [4.1, 9.22, 23.56], [5.74, 7.73, 23.62], [4.1, 2.32, 23.87], [5.74, 3.81, 23.92], [4.1, 5.21, 24.78], [5.74, 1.01, 25.14], [4.1, 10.51, 25.18], [5.75, 6.77, 25.53], [5.74, 2.97, 26.2], [4.1, 7.83, 26.22], [4.1, 4.09, 26.91], [5.71, 0.33, 27.13], [4.1, 9.75, 27.15], [5.73, 5.58, 27.73], [4.1, 7.1, 28.58], [5.83, 8.59, 28.29], [4.1, 3.11, 28.92], [5.77, 1.55, 28.68], [4.1, 0.41, 29.73], [5.76, 4.52, 29.86], [4.1, 5.67, 30.29], [5.77, 9.54, 30.22], [4.1, 8.42, 30.15], [0.83, 5.17, 53.32], [2.65, 6.21, 52.89], [5.56, 6.21, 52.89], [4.11, 5.51, 52.16], [4.11, 3.78, 52.02], [0.83, 3.91, 51.59], [5.71, 2.4, 51.1], [2.51, 2.4, 51.1], [4.11, 6.29, 50.55], [0.83, 6.45, 50.06], [0.83, 4.71, 49.97], [2.2, 3.9, 49.22], [6.01, 3.9, 49.22], [4.11, 5.07, 48.61], [0.82, 7.75, 47.95], [2.72, 6.58, 47.29], [5.47, 6.6, 47.29], [4.1, 7.4, 46.51], [4.12, 3.74, 46.49], [0.83, 3.5, 45.97], [5.74, 5.07, 45.44], [2.46, 5.07, 45.43], [4.09, 6.63, 44.9], [0.8, 6.39, 44.38], [0.82, 2.74, 44.36], [2.2, 3.55, 43.59], [6.01, 3.53, 43.58], [4.1, 2.39, 42.92], [0.82, 5.09, 42.27], [2.73, 6.24, 41.62], [5.48, 6.26, 41.61], [4.1, 5.44, 40.84], [4.08, 3.69, 40.81], [0.81, 3.93, 40.3], [5.74, 2.36, 39.76], [2.46, 2.37, 39.76], [4.11, 6.21, 39.22], [0.84, 6.45, 38.7], [0.82, 4.7, 38.68], [2.2, 3.9, 37.9], [6.0, 3.88, 37.91], [4.1, 5.05, 37.24], [0.82, 7.85, 36.5], [2.7, 6.59, 36.1], [5.51, 6.58, 36.09], [4.11, 7.4, 35.38], [4.1, 3.75, 35.11], [0.83, 3.48, 34.2], [5.82, 5.13, 34.17], [2.37, 5.15, 34.19], [4.1, 6.45, 33.87], [0.82, 6.5, 33.18], [0.82, 2.66, 32.62], [2.24, 3.26, 31.69], [5.96, 3.27, 31.7], [4.1, 1.98, 31.61], [0.83, 10.58, 53.32], [2.65, 0.8, 52.89], [5.56, 0.8, 52.89], [4.11, 0.1, 52.16], [4.11, 9.19, 52.02], [0.83, 9.31, 51.59], [5.71, 7.81, 51.1], [2.51, 7.81, 51.1], [4.11, 0.88, 50.55], [0.83, 1.05, 50.06], [0.83, 10.12, 49.97], [2.2, 9.3, 49.22], [6.01, 9.31, 49.22], [4.11, 10.48, 48.61], [0.82, 2.34, 47.95], [2.72, 1.17, 47.29], [5.47, 1.2, 47.29], [4.1, 1.99, 46.51], [4.12, 9.15, 46.49], [0.83, 8.91, 45.97], [5.74, 10.47, 45.44], [2.46, 10.47, 45.43], [4.09, 1.22, 44.9], [0.8, 0.98, 44.38], [0.82, 8.14, 44.36], [2.2, 8.96, 43.59], [6.01, 8.94, 43.58], [4.1, 7.79, 42.92], [0.82, 10.5, 42.27], [2.73, 0.83, 41.62], [5.48, 0.85, 41.61], [4.1, 0.03, 40.84], [4.08, 9.1, 40.81], [0.81, 9.34, 40.3], [5.74, 7.77, 39.76], [2.46, 7.77, 39.76], [4.11, 0.8, 39.22], [0.84, 1.04, 38.7], [0.82, 10.1, 38.68], [2.2, 9.31, 37.9], [6.0, 9.28, 37.91], [4.1, 10.45, 37.24], [0.82, 2.36, 36.57], [2.72, 1.22, 35.97], [5.49, 1.22, 35.97], [4.1, 2.0, 35.2], [4.11, 9.13, 35.26], [0.82, 8.93, 34.43], [5.78, 10.45, 34.13], [2.43, 10.45, 34.13], [4.1, 1.2, 33.61], [0.82, 0.96, 32.94], [0.82, 8.21, 32.64], [2.47, 9.04, 32.36], [5.73, 9.04, 32.36], [4.1, 7.39, 31.99]], "largest_force_eV_per_A": 0.075}, "notes_on_the_results": {"warnings": ["Alone, the slab of Zr₃N₄ has states deep in its gap, as a face that isn't fully reconstructed does. Its bare levels, the dipole and the work may therefore be far from a real surface's, and so may the line-up where the crystals hardly bond."]}, "run_times": ["structure search with the learned potential PET-MAD and D3 (252 atoms): 643 s on 16 vCPUs (AMD EPYC).", "r²SCAN+rVV10 potentials and edges of a bulk crystal in our DFT code, 2 runs (28 atoms): 6 to 8 s each on 16 vCPUs (AMD EPYC).", "HSE06 band edges of a bulk crystal in our DFT code, 2 runs (28 atoms): 8 to 22 s each on 60 vCPUs (AMD EPYC, Intel Xeon).", "r²SCAN+rVV10 relaxation of a slab in our DFT code, 7 runs (112 to 252 atoms): 130 to 1,838 s each on 16 vCPUs (AMD EPYC, Intel Xeon).", "r²SCAN+rVV10 single point of a slab in our DFT code, 7 runs (112 to 252 atoms): 50 to 514 s each on 16 vCPUs (AMD EPYC, Intel Xeon)."]}